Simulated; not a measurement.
{"material": "Pna2₁ MgSiN₂(100) on P-3m1 SrZn₂P₂(10-11)", "family": "junctions of semiconductors and insulators", "design": {"substrate": "SrZn2P2", "film": "MgSiN2", "fit": 1}, "method": "One abrupt interface between two stoichiometric slabs in vacuum, at 0 K, with the film strained to the substrate. Indices are on the axes of each space group's standard setting. Each crystal was relaxed beforehand in r²SCAN+rVV10 in VASP. The learned potential PET-MAD ranked its faces and endings, and with D3 chose the arrangement, and but for magnetic metals and some other magnets set the film's thinning and inner displacements and each slab's far face, which DFT holds as they are. r²SCAN+rVV10 in our DFT code (PAW, 480 eV, dipole correction) relaxed up to 6 Å on each side of the interface, and the same atoms of each slab alone, for up to three pairs of endings. The values are those of the pair with the highest work of separation less the cost of its two cuts, which is the potential's less what the bare slabs gain in DFT. Band edges are those of the unstrained bulk crystals in HSE06, plus any spin–orbit shift from r²SCAN in VASP, lined up by the atoms' potentials in each slab's middle, and followed to the interface along any field there.", "check_against_measurements": {"summary": "The valence offsets were compared with published measurements on 103 pairs, whatever face was measured, and the conduction offsets on 40, many of them derived from measured gaps. They were 0.91 and 0.93 eV off (root mean square). Half of the valence offsets were within 0.38 eV, but 19 missed by over 1 eV, and the worst by 3.9 eV. Sorted afterwards, those with a face that is said to be made neutral by a partly filled plane, or with a warning of a field, did no better than predicting no change, and those with a gap of over 6 eV were about 1.2 eV off. The work and the dipole are unchecked. About a fifth of the library was added after this comparison: most of its magnets, ordered alloys and semimetals, every crystal of over 24 atoms, and those with Pr, Nd or a noble gas.", "properties": {"valence offset": {"bar": "missed, with a mean error in a change of 0.92 eV, against a bar of 0.35 and 1.76 for predicting no change", "least_change_taken_as_resolved": "0.95 eV"}, "conduction offset": {"bar": "missed, with a mean error in a change of 0.70 eV, against a bar of 0.35 and 1.42 for predicting no change", "least_change_taken_as_resolved": "0.95 eV"}}}, "warnings": ["Nothing tests how far the two crystals would react in time, or whether this interface could be grown. Other faces, endings or oxygen contents can give very different values."], "substrate": {"formula": "SrZn2P2", "space_group": "P-3m1", "lattice_lengths_A": [4.068, 4.068, 7.079], "face": "(10-11)", "cells_in_the_ending": 1, "outer_planes_before_relaxing": "Zn, SrP at 0.8 Å, P at 1.1 Å, Zn at 1.9 Å", "on_the_relaxed_bare_face": "each element's outermost atom lies at a depth of 0.0 Å for Zn, 0.1 Å for P and 0.3 Å for Sr", "hse06_gap_eV": 1.45, "r2scan_rvv10_gap_without_spin_orbit_coupling_eV": 1.05, "spin_orbit_coupling_included": true, "bare_ionisation_energy_eV": 3.99, "bare_electron_affinity_eV": 2.54}, "film": {"formula": "MgSiN2", "space_group": "Pna2_1", "lattice_lengths_A": [5.261, 6.445, 4.974], "face": "(100)", "cells_in_the_ending": 1, "outer_planes_before_relaxing": "MgSiN, N at 0.3 Å, MgSiN at 0.9 Å, N at 1.1 Å", "on_the_relaxed_bare_face": "each element's outermost atom lies at a depth of 0.0 Å for N, 0.0 Å for Mg and 0.6 Å for Si", "note": "The lattice lengths are the unstrained crystal's, and the bare levels the strained film's.", "hse06_gap_eV": 5.59, "r2scan_rvv10_gap_without_spin_orbit_coupling_eV": 4.77, "spin_orbit_coupling_included": false, "bare_ionisation_energy_eV": 6.37, "bare_electron_affinity_eV": 0.78}, "fit": "2 cells of MgSiN₂(100) on 2 of SrZn₂P₂(10-11), with [011] along [1-210], in 64.3 Å² and 182 atoms; the film is strained by +0.5% and −0.1% in the plane and +0.0% along its normal", "values": {"valence_offset_eV": -2.43, "conduction_offset_eV": 1.71, "work_of_separation_J_per_m2": 1.07, "shortest_distance_across_A": 2.01, "interface_dipole_eV": -0.05, "alignment": "straddling (type I), with the lower conduction edge in SrZn₂P₂ and the higher valence edge in SrZn₂P₂"}, "standard_errors": {}, "definitions": {"valence_offset_eV": "The film's valence edge less the substrate's.", "conduction_offset_eV": "The film's conduction edge less the substrate's.", "work_of_separation_J_per_m2": "The energy to part the interface into two relaxed slabs, with the film still strained.", "shortest_distance_across_A": "The shortest distance between an atom of the substrate and one of the film.", "interface_dipole_eV": "How far joining raises the film's levels against the substrate's, from where a common vacuum level puts them."}, "search": ["the learned potential PET-MAD, with D3's dispersion, relaxed 32 placings, and has a work of separation of 1.15 J/m² for this one", "SrZn₂P₂ ends, before relaxing and in one cell of its face, in Zn, SrP at 0.8 Å, P at 1.1 Å, Zn at 1.9 Å", "MgSiN₂ ends, before relaxing and in one cell of its face, in MgSiN, N at 0.3 Å, MgSiN at 0.9 Å, N at 1.1 Å"], "other_endings": [], "bonding": "shortest distance across 2.01 Å (N–Zn, the film's atom first); contacts within 1.17 times their covalent radii and 0.7 Å of both atoms' shortest: N–Zn 1.6 per nm² at 2.01 Å, N–Sr 1.6 per nm² at 2.57 Å, Mg–P 3.1 per nm² at 2.63–2.81 Å, Si–Sr 1.6 per nm² at 3.46 Å", "structure": {"cell_A": [[-8.136, 0.0, 0.0], [-2.034, -7.907, 0.0], [0.0, 0.0, 53.76]], "symbols": "Zn P Sr P Zn Zn P Sr P Zn Zn P Sr P Zn Zn P Sr P Zn Zn P Sr P Zn Zn P Sr P Zn Zn P Sr P Zn Zn P Sr P Zn Zn P Sr P Zn Zn P Sr P Zn Zn P Sr P Zn Zn P Sr P Zn Zn P Sr P Zn Zn P Sr P Zn N Mg Si N N Si Mg N N Mg Si N N Si Mg N N Mg Si N N Si Mg N N Mg Si N N Si Mg N N Mg Si N N Si Mg N N Mg Si N N Si Mg N N Mg Si N N Si Mg N N Mg Si N N Si Mg N N Mg Si N N Si Mg N N Mg Si N N Si Mg N N Mg Si N N Si Mg N N Mg Si N N Si Mg N N Mg Si N N Si Mg N N Mg Si N N Si Mg N", "substrate_atoms": 70, "positions_from_the_learned_potential_A": [[-6.1, -4.95, 7.43], [-4.07, -3.78, 7.61], [-6.11, -1.54, 7.76], [-6.11, -7.21, 7.97], [-4.07, -6.17, 8.85], [-4.07, -3.37, 10.04], [-6.1, -2.22, 10.76], [-6.11, -7.87, 10.98], [-4.07, -5.6, 11.19], [-6.1, -4.46, 11.9], [-6.1, -1.76, 13.18], [-4.07, -0.64, 13.93], [-4.07, -6.28, 14.12], [-6.1, -4.01, 14.3], [-4.07, -2.89, 15.05], [-4.07, -0.19, 16.33], [-4.07, -6.98, 17.09], [-6.1, -4.71, 17.27], [-4.07, -2.44, 17.45], [-6.1, -1.32, 18.21], [-4.07, -6.53, 19.49], [-6.1, -5.41, 20.24], [-4.07, -3.14, 20.42], [-6.1, -0.87, 20.61], [-6.1, -7.66, 21.36], [-6.1, -4.98, 22.64], [-4.09, -3.85, 23.38], [-6.11, -1.57, 23.63], [-6.1, -7.21, 23.78], [-4.03, -6.12, 24.46], [-4.09, -3.33, 25.78], [-6.13, -2.24, 26.69], [-6.08, -7.89, 26.79], [-3.99, -5.65, 26.83], [-6.03, -4.52, 27.57], [-2.04, -4.95, 7.43], [-8.14, -3.78, 7.61], [-2.04, -1.54, 7.76], [-2.04, -7.21, 7.97], [-8.14, -6.17, 8.85], [-8.14, -3.37, 10.04], [-2.04, -2.22, 10.76], [-2.04, -7.87, 10.98], [-8.14, -5.6, 11.19], [-2.03, -4.46, 11.9], [-2.03, -1.76, 13.18], [-8.14, -0.64, 13.93], [-8.14, -6.28, 14.12], [-2.03, -4.01, 14.3], [-8.14, -2.89, 15.05], [-8.14, -0.19, 16.33], [-8.14, -6.98, 17.09], [-2.03, -4.71, 17.27], [-8.14, -2.44, 17.45], [-2.03, -1.32, 18.21], [-8.14, -6.53, 19.49], [-2.03, -5.41, 20.24], [-8.14, -3.14, 20.42], [-2.03, -0.87, 20.61], [-2.03, -7.66, 21.36], [-2.03, -4.98, 22.66], [-8.12, -3.81, 23.32], [-2.03, -1.58, 23.55], [-2.01, -7.22, 23.75], [-8.14, -6.04, 24.47], [-8.13, -3.35, 25.71], [-2.05, -2.24, 26.43], [-0.03, -0.05, 26.98], [-8.08, -5.6, 26.82], [-1.95, -4.44, 27.26], [-2.46, -5.36, 46.33], [-9.47, -7.03, 46.29], [-7.04, -5.04, 45.78], [-8.13, -3.83, 45.99], [-7.59, -6.59, 45.55], [-4.68, -0.24, 45.49], [-4.07, -6.09, 45.44], [-5.51, -4.57, 45.24], [-1.46, -4.55, 43.72], [-8.19, -6.14, 43.54], [-5.65, -4.08, 43.51], [-6.56, -2.61, 43.42], [-9.15, -7.8, 42.9], [-5.89, -1.14, 42.81], [-5.38, -7.11, 42.74], [-6.5, -5.32, 42.61], [-2.43, -5.32, 41.11], [-9.45, -7.12, 40.98], [-6.93, -5.09, 40.91], [-8.14, -3.83, 40.8], [-7.59, -6.56, 40.28], [-4.65, -0.15, 40.17], [-4.09, -6.11, 40.1], [-5.54, -4.57, 39.97], [-1.47, -4.58, 38.48], [-8.16, -6.11, 38.35], [-5.66, -4.1, 38.28], [-6.57, -2.61, 38.17], [-9.16, -7.79, 37.65], [-5.91, -1.13, 37.54], [-5.38, -7.12, 37.47], [-6.5, -5.32, 37.34], [-2.43, -5.32, 35.85], [-9.45, -7.12, 35.72], [-6.93, -5.09, 35.65], [-8.14, -3.83, 35.54], [-7.59, -6.56, 35.02], [-4.65, -0.15, 34.91], [-4.09, -6.11, 34.84], [-5.54, -4.57, 34.71], [-1.47, -4.55, 33.21], [-8.16, -6.11, 33.09], [-5.66, -4.11, 33.03], [-6.58, -2.63, 32.93], [-9.15, -7.8, 32.4], [-5.94, -1.16, 32.32], [-5.31, -7.11, 32.26], [-6.51, -5.34, 32.11], [-2.47, -5.38, 30.58], [-9.5, -7.17, 30.43], [-6.9, -5.09, 30.41], [-8.13, -3.85, 30.28], [-7.59, -6.62, 29.92], [-4.66, -0.07, 30.11], [-4.14, -6.03, 29.42], [-5.58, -4.54, 29.51], [-5.51, -1.41, 46.33], [-4.38, -3.07, 46.29], [-1.96, -1.08, 45.78], [-5.08, -7.79, 45.99], [-2.5, -2.63, 45.55], [-1.63, -4.19, 45.49], [-7.12, -2.14, 45.44], [-0.42, -0.62, 45.24], [-4.51, -0.59, 43.72], [-3.1, -2.19, 43.54], [-0.57, -0.12, 43.51], [-3.51, -6.56, 43.42], [-4.07, -3.85, 42.9], [-2.84, -5.09, 42.81], [-8.43, -3.16, 42.74], [-1.42, -1.36, 42.61], [-5.48, -1.36, 41.11], [-4.37, -3.17, 40.98], [-1.84, -1.13, 40.91], [-5.09, -7.79, 40.8], [-2.5, -2.61, 40.28], [-1.59, -4.1, 40.17], [-7.14, -2.16, 40.1], [-0.45, -0.62, 39.97], [-4.52, -0.62, 38.48], [-3.07, -2.16, 38.35], [-0.58, -0.15, 38.28], [-3.52, -6.56, 38.17], [-4.07, -3.84, 37.65], [-2.86, -5.09, 37.54], [-8.43, -3.17, 37.47], [-1.42, -1.37, 37.34], [-5.48, -1.36, 35.85], [-4.37, -3.17, 35.72], [-1.84, -1.13, 35.65], [-5.09, -7.79, 35.54], [-2.5, -2.61, 35.02], [-1.59, -4.1, 34.91], [-7.14, -2.16, 34.84], [-0.45, -0.62, 34.71], [-4.52, -0.63, 33.21], [-3.06, -2.17, 33.07], [-0.57, -0.15, 33.03], [-3.49, -6.55, 32.93], [-4.08, -3.84, 32.39], [-2.88, -5.08, 32.3], [-8.44, -3.11, 32.21], [-1.44, -1.31, 32.07], [-5.48, -1.44, 30.61], [-4.37, -3.2, 30.42], [-1.72, -1.14, 30.3], [-5.04, -7.8, 30.16], [-2.5, -2.64, 29.91], [-1.62, -4.05, 29.89], [-7.1, -2.23, 29.36], [-0.36, -0.66, 29.41]], "relaxed_positions_A": [[-6.1, -4.95, 7.43], [-4.07, -3.78, 7.61], [-6.11, -1.54, 7.76], [-6.11, -7.21, 7.97], [-4.07, -6.17, 8.85], [-4.07, -3.37, 10.04], [-6.1, -2.22, 10.76], [-6.11, -7.87, 10.98], [-4.07, -5.6, 11.19], [-6.1, -4.46, 11.9], [-6.1, -1.76, 13.18], [-4.07, -0.64, 13.93], [-4.07, -6.28, 14.12], [-6.1, -4.01, 14.3], [-4.07, -2.89, 15.05], [-4.07, -0.19, 16.33], [-4.07, -6.98, 17.09], [-6.1, -4.71, 17.27], [-4.07, -2.44, 17.45], [-6.1, -1.32, 18.21], [-4.07, -6.53, 19.49], [-6.1, -5.41, 20.24], [-4.07, -3.14, 20.42], [-6.1, -0.87, 20.61], [-6.1, -7.66, 21.36], [-6.11, -4.95, 22.63], [-4.1, -3.85, 23.4], [-6.12, -1.56, 23.61], [-6.11, -7.21, 23.77], [-4.04, -6.13, 24.43], [-4.12, -3.29, 25.78], [-6.13, -2.22, 26.72], [-6.1, -7.86, 26.72], [-4.02, -5.67, 26.82], [-6.02, -4.52, 27.58], [-2.04, -4.95, 7.43], [-8.14, -3.78, 7.61], [-2.04, -1.54, 7.76], [-2.04, -7.21, 7.97], [-8.14, -6.17, 8.85], [-8.14, -3.37, 10.04], [-2.04, -2.22, 10.76], [-2.04, -7.87, 10.98], [-8.14, -5.6, 11.19], [-2.03, -4.46, 11.9], [-2.03, -1.76, 13.18], [-8.14, -0.64, 13.93], [-8.14, -6.28, 14.12], [-2.03, -4.01, 14.3], [-8.14, -2.89, 15.05], [-8.14, -0.19, 16.33], [-8.14, -6.98, 17.09], [-2.03, -4.71, 17.27], [-8.14, -2.44, 17.45], [-2.03, -1.32, 18.21], [-8.14, -6.53, 19.49], [-2.03, -5.41, 20.24], [-8.14, -3.14, 20.42], [-2.03, -0.87, 20.61], [-2.03, -7.66, 21.36], [-2.03, -4.96, 22.65], [-8.12, -3.82, 23.35], [-2.03, -1.57, 23.55], [-2.02, -7.22, 23.76], [-8.16, -6.06, 24.48], [-8.11, -3.32, 25.73], [-2.06, -2.25, 26.47], [-0.04, -0.02, 26.97], [-8.1, -5.59, 26.87], [-1.99, -4.48, 27.08], [-2.45, -5.35, 46.37], [-9.46, -7.02, 46.33], [-7.03, -5.03, 45.81], [-8.12, -3.83, 46.03], [-7.58, -6.58, 45.59], [-4.67, -0.23, 45.52], [-4.06, -6.09, 45.48], [-5.5, -4.56, 45.28], [-1.45, -4.54, 43.76], [-8.18, -6.13, 43.58], [-5.64, -4.07, 43.55], [-6.55, -2.6, 43.46], [-9.14, -7.79, 42.94], [-5.88, -1.13, 42.84], [-5.37, -7.11, 42.78], [-6.49, -5.31, 42.65], [-2.42, -5.31, 41.15], [-9.44, -7.11, 41.02], [-6.92, -5.08, 40.95], [-8.13, -3.83, 40.83], [-7.58, -6.56, 40.32], [-4.64, -0.14, 40.21], [-4.08, -6.1, 40.14], [-5.53, -4.57, 40.0], [-1.46, -4.57, 38.52], [-8.15, -6.11, 38.39], [-5.65, -4.09, 38.32], [-6.56, -2.6, 38.2], [-9.15, -7.78, 37.69], [-5.9, -1.12, 37.58], [-5.37, -7.12, 37.5], [-6.49, -5.31, 37.37], [-2.42, -5.31, 35.89], [-9.44, -7.11, 35.76], [-6.92, -5.08, 35.69], [-8.13, -3.83, 35.57], [-7.58, -6.56, 35.06], [-4.64, -0.14, 34.95], [-4.08, -6.1, 34.88], [-5.53, -4.57, 34.74], [-1.46, -4.55, 33.24], [-8.15, -6.11, 33.12], [-5.65, -4.1, 33.06], [-6.56, -2.62, 32.97], [-9.14, -7.79, 32.43], [-5.93, -1.15, 32.35], [-5.3, -7.09, 32.28], [-6.5, -5.32, 32.15], [-2.44, -5.37, 30.61], [-9.48, -7.17, 30.45], [-6.88, -5.09, 30.44], [-8.11, -3.84, 30.3], [-7.57, -6.61, 29.97], [-4.65, -0.07, 30.13], [-4.11, -6.05, 29.42], [-5.55, -4.56, 29.53], [-5.5, -1.4, 46.37], [-4.38, -3.07, 46.33], [-1.95, -1.07, 45.81], [-5.07, -7.78, 46.03], [-2.5, -2.63, 45.59], [-1.62, -4.18, 45.52], [-7.11, -2.13, 45.48], [-0.41, -0.61, 45.28], [-4.51, -0.59, 43.76], [-3.1, -2.18, 43.58], [-0.56, -0.12, 43.55], [-3.5, -6.56, 43.46], [-4.06, -3.84, 42.94], [-2.83, -5.08, 42.84], [-8.42, -3.15, 42.78], [-1.41, -1.36, 42.65], [-5.47, -1.36, 41.15], [-4.36, -3.16, 41.02], [-1.83, -1.13, 40.95], [-5.08, -7.78, 40.83], [-2.49, -2.6, 40.32], [-1.59, -4.09, 40.21], [-7.13, -2.15, 40.14], [-0.44, -0.61, 40.0], [-4.51, -0.62, 38.52], [-3.06, -2.15, 38.39], [-0.57, -0.14, 38.32], [-3.51, -6.56, 38.2], [-4.06, -3.83, 37.69], [-2.85, -5.08, 37.58], [-8.42, -3.16, 37.5], [-1.41, -1.36, 37.37], [-5.47, -1.36, 35.89], [-4.36, -3.16, 35.76], [-1.83, -1.13, 35.69], [-5.08, -7.78, 35.57], [-2.49, -2.6, 35.06], [-1.59, -4.09, 34.95], [-7.13, -2.15, 34.88], [-0.44, -0.61, 34.74], [-4.51, -0.62, 33.24], [-3.06, -2.17, 33.1], [-0.56, -0.14, 33.06], [-3.48, -6.55, 32.97], [-4.07, -3.84, 32.42], [-2.87, -5.08, 32.33], [-8.41, -3.1, 32.25], [-1.43, -1.32, 32.11], [-5.48, -1.44, 30.65], [-4.37, -3.19, 30.43], [-1.72, -1.13, 30.34], [-5.03, -7.79, 30.22], [-2.48, -2.64, 29.97], [-1.6, -4.03, 29.97], [-7.11, -2.21, 29.36], [-0.37, -0.64, 29.44]], "largest_force_eV_per_A": 0.066}, "run_times": ["structure search with the learned potential PET-MAD and D3 (182 atoms): 524 s on 16 vCPUs (AMD EPYC).", "r²SCAN+rVV10 potentials and edges of a bulk crystal in our DFT code, 2 runs (5 to 16 atoms): 5 to 6 s each on 16 vCPUs (AMD EPYC).", "HSE06 band edges of a bulk crystal in our DFT code, 2 runs (5 to 16 atoms): 10 to 16 s each on 16 vCPUs (AMD EPYC, Intel Xeon).", "r²SCAN+rVV10 relaxation of a slab in our DFT code, 3 runs (70 to 182 atoms): 51 to 318 s each on 16 vCPUs (AMD EPYC).", "r²SCAN+rVV10 single point of a slab in our DFT code, 3 runs (70 to 182 atoms): 54 to 361 s each on 16 vCPUs (AMD EPYC)."]}